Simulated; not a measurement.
{"formula": "La4Al", "space_group": "I4/m", "property": "orbital make-up of the electronic states", "method": {"name": "r²SCAN, with Löwdin's projections of the states", "program": "our DFT code", "known_error": "In our tests on 61 crystals, our DFT code and VASP agreed within 0.05 eV on a centre and 1 point on a share nine times in ten, but another choice of orbitals often changes a share by 10 to 60% of itself, and typically moves a centre by 0.1 eV, or by 0.3 for an early metal's d and 0.7 for a metal's p."}, "notes": ["Our DFT code projects the states on free atoms' orbitals, made orthogonal by Löwdin's method, and our own script averages over energy, so counts and shares are approximate.", "A shell's centre is the mean energy of the middle 80% of its filled states, over all its element's atoms, and its marks are the means around their 10% and 90% points. Its count includes its share of the bonds, so a formally empty shell has one too.", "Energies are from the Fermi level, and states are counted down to −12 eV, or −17 for La 5d and Al 3p. A shell may have gaps between its marks, so its centre is a mean and needn't be a level. Weight in a distant band can pull a mark far out, and the centre too.", "Densities of states are of both spins, and are converged to about 5%, except beside narrow peaks and in dips. Those at the Fermi level are averaged over about 0.1 eV, so beside a steep edge they take in its tail.", "The rest of the states lies in shells that aren't named, such as most elements' outer s, or in no orbital, as between the atoms. Most metals' empty p shells aren't projected on, so their neighbours' counts and shares take in part of that weight.", "The d shell of La is wide enough to take in part of the neighbours' states, so its weight in the filled states and at the Fermi level can be too high.", "The f shell of La is empty in the free atom, so its count is mixed in from other states, and its weight in the filled states and at the Fermi level depends much on the projection."], "structure": {"cell": {"a": 8.034, "c": 4.925}, "sites": [["La", "8h", 0.2055, 0.3815, 0], ["Al", "2a", 0, 0, 0]], "relaxed_in": "r²SCAN", "starting_structure": "a guess, made by putting other elements into a known structure and scaling its cell"}, "values": {"filled_shells": {"La 5d": {"electrons_per_atom": 2.3, "centre_eV": -1.09, "lower_mark_eV": -2.9, "upper_mark_eV": -0.2}, "La 4f": {"electrons_per_atom": 0.1, "centre_eV": -0.73, "lower_mark_eV": -1.9, "upper_mark_eV": -0.1}, "Al 3p": {"electrons_per_atom": 2.0, "centre_eV": -1.38, "lower_mark_eV": -2.1, "upper_mark_eV": -0.5}}, "states_at_the_fermi_level_per_eV_per_atom": 1.09, "mean_states_per_eV_per_atom_in_ranges_from_the_fermi_level": {"−1.5 to 0 eV": 1.24, "−0.3 to 0 eV": 1.04, "0 to 0.3 eV": 1.22, "0 to 1.5 eV": 1.47}, "shares_at_the_fermi_level_percent": {"La 5d": 75, "La 4f": 10, "Al 3p": 6, "the rest": 10}, "states_at_the_fermi_level_per_eV_per_atom_of_its_element": {"La 5d": 1.02, "La 4f": 0.13, "Al 3p": 0.32}}, "ground_state": {"method": "r²SCAN", "program": "our DFT code", "energy_above_hull_meV_per_atom": 51, "magnetic_order": "none"}, "notes_on_the_results": {"notes": ["Within 1.5 eV of the Fermi level the density of states, per eV and atom and averaged over about 0.1 eV, is highest (2.07) at +1.40 eV. Within 1.5 eV of the Fermi level it is lowest (0.93) at −0.40 eV."]}, "run_times": {"this_property": ["Our DFT code, r²SCAN single point with density of states (5 atoms, 9×9×9 k-mesh, 16×16×16 k-mesh for the density of states): 25 s on 16 vCPUs (Intel Xeon)."]}}